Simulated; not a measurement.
{"material": "I-42m Cu₂ZnSiTe₄(001) on F-43m AlSb(110)", "family": "junctions of semiconductors and insulators", "design": {"substrate": "AlSb", "film": "Cu2ZnSiTe4", "fit": 1}, "method": "One abrupt interface between two stoichiometric slabs in vacuum, at 0 K, with the film strained to the substrate. Indices are on the axes of each space group's standard setting. Each crystal was relaxed beforehand in r²SCAN+rVV10 in VASP. The learned potential PET-MAD ranked its faces and endings, and with D3 chose the arrangement, and but for magnetic metals and some other magnets set the film's thinning and inner displacements and each slab's far face, which DFT holds as they are. r²SCAN+rVV10 in our DFT code (PAW, 480 eV, dipole correction) relaxed up to 6 Å on each side of the interface, and the same atoms of each slab alone, for up to three pairs of endings. The values are those of the pair with the highest work of separation less the cost of its two cuts, which is the potential's less what the bare slabs gain in DFT. Band edges are those of the unstrained bulk crystals in HSE06, plus any spin–orbit shift from r²SCAN in VASP, lined up by the atoms' potentials in each slab's middle, and followed to the interface along any field there.", "check_against_measurements": {"summary": "The valence offsets were compared with published measurements on 103 pairs, whatever face was measured, and the conduction offsets on 40, many of them derived from measured gaps. They were 0.91 and 0.93 eV off (root mean square). Half of the valence offsets were within 0.38 eV, but 19 missed by over 1 eV, and the worst by 3.9 eV. Sorted afterwards, those with a face that is said to be made neutral by a partly filled plane, or with a warning of a field, did no better than predicting no change, and those with a gap of over 6 eV were about 1.2 eV off. The work and the dipole are unchecked. About a fifth of the library was added after this comparison: most of its magnets, ordered alloys and semimetals, every crystal of over 24 atoms, and those with Pr, Nd or a noble gas.", "properties": {"valence offset": {"bar": "missed, with a mean error in a change of 0.92 eV, against a bar of 0.35 and 1.76 for predicting no change", "least_change_taken_as_resolved": "0.95 eV"}, "conduction offset": {"bar": "missed, with a mean error in a change of 0.70 eV, against a bar of 0.35 and 1.42 for predicting no change", "least_change_taken_as_resolved": "0.95 eV"}}}, "warnings": ["Nothing tests how far the two crystals would react in time, or whether this interface could be grown. Other faces, endings or oxygen contents can give very different values."], "caution": "Some of these results are doubtful; see the notes after them.", "substrate": {"formula": "AlSb", "space_group": "F-43m", "lattice_lengths_A": [6.165, 6.165, 6.165], "face": "(110)", "cells_in_the_ending": 1, "outer_planes_before_relaxing": "AlSb, AlSb at 2.2 Å", "on_the_relaxed_bare_face": "each element's outermost atom lies at a depth of 0.0 Å for Sb and 0.8 Å for Al", "hse06_gap_eV": 1.55, "r2scan_rvv10_gap_without_spin_orbit_coupling_eV": 1.45, "spin_orbit_coupling_included": true, "bare_ionisation_energy_eV": 5.07, "bare_electron_affinity_eV": 3.51}, "film": {"formula": "Cu2ZnSiTe4", "space_group": "I-42m", "lattice_lengths_A": [5.952, 5.952, 11.845], "face": "(001)", "cells_in_the_ending": 1, "outer_planes_before_relaxing": "Cu, Te₂ at 1.4 Å, ZnSi at 3.0 Å (the cut goes through a plane of Cu₂, and leaves it partly filled, with Cu)", "on_the_relaxed_bare_face": "each element's outermost atom lies at a depth of 0.0 Å for Cu, 0.2 Å for Te, 1.7 Å for Zn and 1.7 Å for Si", "note": "The lattice lengths are the unstrained crystal's, and the bare levels the strained film's.", "hse06_gap_eV": 0.88, "r2scan_rvv10_gap_without_spin_orbit_coupling_eV": 0.5, "spin_orbit_coupling_included": true, "bare_ionisation_energy_eV": 4.85, "bare_electron_affinity_eV": 3.97}, "fit": "3 cells of Cu₂ZnSiTe₄(001) on 4 of AlSb(110), with [1-10] along [1-10], in 107.5 Å² and 184 atoms; the film is strained by +3.6% and −2.3% in the plane and −0.8% along its normal", "values": {"valence_offset_eV": 0.1, "conduction_offset_eV": -0.58, "work_of_separation_J_per_m2": 0.5, "shortest_distance_across_A": 2.4, "interface_dipole_eV": -0.12, "alignment": "between types I and II, as the two valence edges are nearly level"}, "standard_errors": {}, "definitions": {"valence_offset_eV": "The film's valence edge less the substrate's.", "conduction_offset_eV": "The film's conduction edge less the substrate's.", "work_of_separation_J_per_m2": "The energy to part the interface into two relaxed slabs, with the film still strained.", "shortest_distance_across_A": "The shortest distance between an atom of the substrate and one of the film.", "interface_dipole_eV": "How far joining raises the film's levels against the substrate's, from where a common vacuum level puts them."}, "search": ["the learned potential PET-MAD, with D3's dispersion, relaxed 32 placings, and has a work of separation of 0.51 J/m² for this one", "AlSb ends, before relaxing and in one cell of its face, in AlSb, AlSb at 2.2 Å", "Cu₂ZnSiTe₄ ends, before relaxing and in one cell of its face, in Cu, Te₂ at 1.4 Å, ZnSi at 3.0 Å (the cut goes through a plane of Cu₂, and leaves it partly filled, with Cu)"], "other_endings": [], "bonding": "shortest distance across 2.40 Å (Cu–Al, the film's atom first); contacts within 1.17 times their covalent radii and 0.7 Å of both atoms' shortest: Cu–Al 2.8 per nm² at 2.40–2.67 Å, Cu–Sb 4.7 per nm² at 2.64–2.89 Å, Te–Al 2.8 per nm² at 2.77–2.95 Å", "structure": {"cell_A": [[-8.719, 0.0, 0.0], [-4.359, -12.33, 0.0], [0.0, 0.0, 60.48]], "symbols": "Al Sb Al Sb Al Sb Al Sb Al Sb Al Sb Al Sb Al Sb Al Sb Al Sb Al Sb Al Sb Al Sb Al Sb Al Sb Al Sb Al Sb Al Sb Al Sb Al Sb Al Sb Al Sb Al Sb Al Sb Al Sb Al Sb Al Sb Al Sb Al Sb Al Sb Al Sb Al Sb Al Sb Al Sb Al Sb Al Sb Al Sb Al Sb Al Sb Al Sb Al Sb Al Sb Al Sb Al Sb Cu Te Te Zn Si Te Te Cu Cu Te Te Zn Si Te Te Cu Cu Te Te Zn Si Te Te Cu Cu Te Te Zn Si Te Te Cu Cu Te Te Zn Si Te Te Cu Cu Te Te Zn Si Te Te Cu Cu Te Te Zn Si Te Te Cu Cu Te Te Zn Si Te Te Cu Cu Te Te Zn Si Te Te Cu Cu Te Te Zn Si Te Te Cu Cu Te Te Zn Si Te Te Cu Cu Te Te Zn Si Te Te Cu", "substrate_atoms": 88, "positions_from_the_learned_potential_A": [[-8.73, -5.68, 8.36], [-6.54, -4.43, 7.55], [-6.54, -3.11, 9.88], [-8.72, -1.56, 10.01], [-8.72, -6.14, 12.17], [-6.54, -4.59, 12.13], [-6.54, -3.08, 14.33], [-8.72, -1.54, 14.33], [-8.72, -6.17, 16.51], [-6.54, -4.62, 16.51], [-6.54, -3.08, 18.69], [-8.72, -1.54, 18.69], [-8.72, -6.17, 20.87], [-6.54, -4.62, 20.87], [-6.54, -3.08, 23.05], [-8.72, -1.54, 23.05], [-8.72, -6.05, 25.16], [-6.55, -4.51, 25.27], [-6.54, -3.13, 27.58], [-8.72, -1.56, 27.81], [-8.65, -6.27, 29.48], [-6.51, -4.72, 29.7], [-4.37, -5.68, 8.36], [-2.18, -4.43, 7.55], [-2.18, -3.11, 9.88], [-4.36, -1.56, 10.01], [-4.36, -6.14, 12.17], [-2.18, -4.59, 12.13], [-2.18, -3.08, 14.33], [-4.36, -1.54, 14.33], [-4.36, -6.17, 16.51], [-2.18, -4.62, 16.51], [-2.18, -3.08, 18.69], [-4.36, -1.54, 18.69], [-4.36, -6.17, 20.87], [-2.18, -4.62, 20.87], [-2.18, -3.08, 23.05], [-4.36, -1.54, 23.05], [-4.37, -6.03, 25.11], [-2.18, -4.51, 25.29], [-2.21, -3.12, 27.62], [-4.38, -1.56, 27.58], [-4.41, -6.05, 28.8], [-2.19, -4.89, 29.6], [-8.73, -11.84, 8.36], [-6.54, -10.6, 7.55], [-6.54, -9.27, 9.88], [-8.72, -7.72, 10.01], [-8.72, -12.31, 12.17], [-6.54, -10.76, 12.13], [-6.54, -9.25, 14.33], [-8.72, -7.71, 14.33], [-8.72, -12.33, 16.51], [-6.54, -10.79, 16.51], [-6.54, -9.25, 18.69], [-8.72, -7.71, 18.69], [-4.36, 0.0, 20.87], [-6.54, -10.79, 20.87], [-6.54, -9.25, 23.05], [-8.72, -7.71, 23.05], [-4.36, -0.12, 25.29], [-6.55, -10.93, 25.14], [-6.61, -9.29, 27.19], [-8.68, -7.68, 27.23], [-8.79, -11.83, 29.32], [-6.59, -10.38, 29.55], [-4.37, -11.84, 8.36], [-10.9, -10.6, 7.55], [-10.9, -9.27, 9.88], [-4.36, -7.72, 10.01], [-4.36, -12.31, 12.17], [-10.9, -10.76, 12.13], [-10.9, -9.25, 14.33], [-4.36, -7.71, 14.33], [-4.36, -12.33, 16.51], [-10.9, -10.79, 16.51], [-10.9, -9.25, 18.69], [-4.36, -7.71, 18.69], [-8.72, 0.0, 20.87], [-10.9, -10.79, 20.87], [-10.9, -9.25, 23.05], [-4.36, -7.71, 23.05], [-8.72, -0.11, 25.35], [-10.89, -10.91, 25.15], [-10.84, -9.18, 27.13], [-4.4, -7.86, 27.0], [-4.31, -11.67, 29.49], [-10.86, -10.2, 29.5], [-4.35, -1.46, 52.93], [-1.94, -1.38, 52.86], [-2.41, -5.68, 52.85], [-2.17, -3.52, 51.3], [-6.54, -3.53, 51.26], [-4.43, -3.51, 49.78], [-8.64, -3.54, 49.77], [-4.36, -5.58, 48.28], [-4.36, -1.47, 48.28], [-2.18, -5.51, 46.95], [-2.18, -1.53, 46.95], [-6.53, -3.53, 45.38], [-2.18, -3.52, 45.37], [-8.79, -3.52, 43.9], [-4.28, -3.52, 43.89], [-4.36, -1.46, 42.4], [-4.36, -5.58, 42.4], [-2.18, -1.4, 41.07], [-2.18, -5.64, 41.07], [-2.17, -3.53, 39.5], [-6.53, -3.52, 39.49], [-4.43, -3.52, 38.02], [-8.64, -3.52, 38.01], [-4.36, -5.58, 36.53], [-4.36, -1.47, 36.53], [-2.18, -5.52, 35.16], [-2.17, -1.54, 35.28], [-6.53, -3.48, 33.63], [-2.14, -3.47, 33.64], [-8.75, -3.62, 32.15], [-4.25, -3.26, 32.29], [-8.72, -1.53, 30.66], [-8.71, -5.57, 52.93], [-6.3, -5.49, 52.86], [-6.77, -9.79, 52.85], [-6.53, -7.63, 51.3], [-10.9, -7.64, 51.26], [-8.79, -7.62, 49.78], [-4.28, -7.65, 49.77], [-8.72, -9.69, 48.28], [-8.72, -5.58, 48.28], [-6.54, -9.62, 46.95], [-6.54, -5.64, 46.95], [-10.89, -7.64, 45.38], [-6.53, -7.63, 45.37], [-4.43, -7.63, 43.9], [-8.64, -7.63, 43.89], [-8.72, -5.58, 42.4], [-8.72, -9.69, 42.4], [-6.54, -5.51, 41.07], [-6.54, -9.76, 41.07], [-6.53, -7.64, 39.5], [-10.89, -7.63, 39.49], [-8.79, -7.63, 38.02], [-4.28, -7.63, 38.01], [-8.72, -9.69, 36.53], [-8.72, -5.58, 36.53], [-6.56, -9.57, 35.11], [-6.53, -5.65, 35.15], [-11.01, -7.57, 33.49], [-6.5, -7.58, 33.48], [-4.46, -7.83, 31.95], [-8.69, -7.55, 32.0], [-4.31, -5.46, 31.13], [-4.35, -9.68, 52.93], [-10.66, -9.6, 52.86], [-6.77, -1.56, 52.85], [-10.89, -11.74, 51.3], [-6.54, -11.75, 51.26], [-4.43, -11.73, 49.78], [-8.64, -11.76, 49.77], [-8.72, -1.46, 48.28], [-4.36, -9.69, 48.28], [-6.54, -1.4, 46.95], [-10.9, -9.76, 46.95], [-6.53, -11.75, 45.38], [-10.89, -11.74, 45.37], [-8.79, -11.74, 43.9], [-4.28, -11.74, 43.89], [-4.36, -9.69, 42.4], [-8.72, -1.47, 42.4], [-10.9, -9.62, 41.07], [-6.54, -1.53, 41.07], [-10.89, -11.75, 39.5], [-6.53, -11.74, 39.49], [-4.43, -11.74, 38.02], [-8.64, -11.74, 38.01], [-8.72, -1.46, 36.53], [-4.36, -9.69, 36.53], [-6.55, -1.42, 35.28], [-10.89, -9.71, 35.11], [-6.61, -11.79, 33.71], [-10.92, -11.81, 33.67], [-8.82, -12.07, 32.23], [-4.34, -11.8, 32.26], [-8.72, -9.85, 31.03]], "relaxed_positions_A": [[-8.73, -5.68, 8.36], [-6.54, -4.43, 7.55], [-6.54, -3.11, 9.88], [-8.72, -1.56, 10.01], [-8.72, -6.14, 12.17], [-6.54, -4.59, 12.13], [-6.54, -3.08, 14.33], [-8.72, -1.54, 14.33], [-8.72, -6.17, 16.51], [-6.54, -4.62, 16.51], [-6.54, -3.08, 18.69], [-8.72, -1.54, 18.69], [-8.72, -6.17, 20.87], [-6.54, -4.62, 20.87], [-6.54, -3.08, 23.05], [-8.72, -1.54, 23.05], [-8.71, -6.06, 25.17], [-6.55, -4.52, 25.26], [-6.54, -3.14, 27.57], [-8.72, -1.57, 27.8], [-8.64, -6.25, 29.49], [-6.5, -4.69, 29.72], [-4.37, -5.68, 8.36], [-2.18, -4.43, 7.55], [-2.18, -3.11, 9.88], [-4.36, -1.56, 10.01], [-4.36, -6.14, 12.17], [-2.18, -4.59, 12.13], [-2.18, -3.08, 14.33], [-4.36, -1.54, 14.33], [-4.36, -6.17, 16.51], [-2.18, -4.62, 16.51], [-2.18, -3.08, 18.69], [-4.36, -1.54, 18.69], [-4.36, -6.17, 20.87], [-2.18, -4.62, 20.87], [-2.18, -3.08, 23.05], [-4.36, -1.54, 23.05], [-4.37, -6.05, 25.13], [-2.17, -4.52, 25.27], [-2.21, -3.14, 27.6], [-4.38, -1.56, 27.58], [-4.38, -6.06, 28.81], [-2.18, -4.85, 29.61], [-8.73, -11.84, 8.36], [-6.54, -10.6, 7.55], [-6.54, -9.27, 9.88], [-8.72, -7.72, 10.01], [-8.72, -12.31, 12.17], [-6.54, -10.76, 12.13], [-6.54, -9.25, 14.33], [-8.72, -7.71, 14.33], [-8.72, -12.33, 16.51], [-6.54, -10.79, 16.51], [-6.54, -9.25, 18.69], [-8.72, -7.71, 18.69], [-4.36, 0.0, 20.87], [-6.54, -10.79, 20.87], [-6.54, -9.25, 23.05], [-8.72, -7.71, 23.05], [-4.36, -0.12, 25.28], [-6.55, -10.93, 25.14], [-6.62, -9.3, 27.19], [-8.68, -7.67, 27.25], [-8.78, -11.85, 29.3], [-6.59, -10.36, 29.57], [-4.37, -11.84, 8.36], [-10.9, -10.6, 7.55], [-10.9, -9.27, 9.88], [-4.36, -7.72, 10.01], [-4.36, -12.31, 12.17], [-10.9, -10.76, 12.13], [-10.9, -9.25, 14.33], [-4.36, -7.71, 14.33], [-4.36, -12.33, 16.51], [-10.9, -10.79, 16.51], [-10.9, -9.25, 18.69], [-4.36, -7.71, 18.69], [-8.72, 0.0, 20.87], [-10.9, -10.79, 20.87], [-10.9, -9.25, 23.05], [-4.36, -7.71, 23.05], [-8.72, -0.1, 25.35], [-10.89, -10.9, 25.15], [-10.83, -9.18, 27.13], [-4.4, -7.88, 27.02], [-4.3, -11.68, 29.5], [-10.85, -10.19, 29.51], [-4.36, -1.45, 52.97], [-1.94, -1.37, 52.9], [-2.41, -5.67, 52.89], [-2.17, -3.51, 51.34], [-6.54, -3.52, 51.3], [-4.43, -3.5, 49.82], [-8.64, -3.53, 49.81], [-4.36, -5.57, 48.32], [-4.37, -1.46, 48.32], [-2.19, -5.5, 46.99], [-2.18, -1.53, 46.99], [-6.53, -3.52, 45.42], [-2.18, -3.51, 45.41], [-8.79, -3.51, 43.94], [-4.28, -3.51, 43.93], [-4.36, -1.46, 42.44], [-4.37, -5.57, 42.44], [-2.19, -1.39, 41.11], [-2.18, -5.64, 41.11], [-2.17, -3.52, 39.54], [-6.54, -3.51, 39.53], [-4.43, -3.51, 38.06], [-8.64, -3.51, 38.05], [-4.36, -5.57, 36.57], [-4.37, -1.46, 36.57], [-2.18, -5.53, 35.21], [-2.17, -1.52, 35.34], [-6.55, -3.47, 33.7], [-2.15, -3.46, 33.71], [-8.77, -3.6, 32.19], [-4.27, -3.29, 32.36], [-8.72, -1.52, 30.69], [-8.72, -5.56, 52.97], [-6.3, -5.48, 52.9], [-6.77, -9.78, 52.89], [-6.53, -7.62, 51.34], [-10.9, -7.63, 51.3], [-8.79, -7.61, 49.82], [-4.29, -7.64, 49.81], [-8.72, -9.68, 48.32], [-8.72, -5.57, 48.32], [-6.55, -9.61, 46.99], [-6.54, -5.64, 46.99], [-10.89, -7.63, 45.42], [-6.54, -7.62, 45.41], [-4.43, -7.62, 43.94], [-8.64, -7.62, 43.93], [-8.72, -5.57, 42.44], [-8.72, -9.68, 42.44], [-6.55, -5.5, 41.11], [-6.54, -9.75, 41.11], [-6.53, -7.63, 39.54], [-10.9, -7.62, 39.53], [-8.79, -7.62, 38.06], [-4.28, -7.62, 38.05], [-8.72, -9.68, 36.57], [-8.72, -5.57, 36.57], [-6.56, -9.57, 35.15], [-6.54, -5.64, 35.21], [-11.03, -7.57, 33.53], [-6.51, -7.56, 33.53], [-4.47, -7.8, 31.98], [-8.69, -7.54, 32.02], [-4.28, -5.44, 31.12], [-4.36, -9.67, 52.97], [-10.66, -9.59, 52.9], [-6.77, -1.56, 52.89], [-10.89, -11.73, 51.34], [-6.54, -11.74, 51.3], [-4.43, -11.72, 49.82], [-8.64, -11.75, 49.81], [-8.72, -1.46, 48.32], [-4.37, -9.68, 48.32], [-6.55, -1.39, 46.99], [-10.9, -9.75, 46.99], [-6.53, -11.74, 45.42], [-10.9, -11.73, 45.41], [-8.79, -11.73, 43.94], [-4.28, -11.73, 43.93], [-4.36, -9.68, 42.44], [-8.72, -1.46, 42.44], [-10.9, -9.61, 41.11], [-6.54, -1.53, 41.11], [-10.89, -11.74, 39.54], [-6.54, -11.73, 39.53], [-4.43, -11.73, 38.06], [-8.64, -11.73, 38.05], [-8.72, -1.46, 36.57], [-4.37, -9.68, 36.57], [-6.55, -1.41, 35.34], [-10.9, -9.71, 35.15], [-6.62, -11.79, 33.75], [-10.91, -11.82, 33.71], [-8.82, -12.02, 32.25], [-4.34, -11.77, 32.27], [-8.73, -9.82, 31.04]], "largest_force_eV_per_A": 0.044}, "notes_on_the_results": {"known_limit": "Our DFT code often warns that a k-mesh, which is shifted off Γ, lacks the crystal's symmetry. For 107 bulk crystals with that warning, the HSE06 gaps were within 0.1 eV of VASP's. Its effect on the slabs is untested. ", "warnings": ["Cu₂ZnSiTe₄'s bare levels, and so the dipole, are those of its partly filled plane, and may be far from a real surface's. So may the line-up, where the crystals hardly bond.", "Alone, the slab of Cu₂ZnSiTe₄ has rearranged, moving an atom of Cu by 2.5 Å. Its bare levels are that slab's, and the work is measured against it."]}, "run_times": ["structure search with the learned potential PET-MAD and D3 (184 atoms): 257 s on 16 vCPUs (AMD EPYC).", "r²SCAN+rVV10 potentials and edges of a bulk crystal in our DFT code, 2 runs (2 to 8 atoms): 8 s each on 16 vCPUs (AMD EPYC).", "HSE06 band edges of a bulk crystal in our DFT code, 2 runs (2 to 8 atoms): 15 to 17 s each on 16 vCPUs (AMD EPYC).", "r²SCAN+rVV10 relaxation of a slab in our DFT code, 3 runs (88 to 184 atoms): 43 to 1,015 s each on 16 vCPUs (AMD EPYC).", "r²SCAN+rVV10 single point of a slab in our DFT code, 3 runs (88 to 184 atoms): 65 to 443 s each on 16 vCPUs (AMD EPYC)."]}